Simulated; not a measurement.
{"material": "amorphous As₅₈Se₄₂", "family": "chalcogenide glasses", "design": {"Ge": 0, "As": 58, "Sb": 0, "Si": 0, "Ga": 0, "chalcogens": {"Se": 100}}, "nominal_atomic_percent": {"As": 58, "Se": 42.0}, "method": "One small cell of this glass, which a learned potential quenched from the melt. r²SCAN-D3 in the DFT code relaxed the atoms without spin, in a cell whose volume the potential had set, and HSE06 was run on the result. A gap lies between a cell's highest filled and lowest empty levels at Γ. The gap without tail states leaves about four orbitals per hundred atoms out of each band. The formation energy is from the elements' crystals, with no correction. The quench is many orders of magnitude faster than any real melt's, and the glass has no hydrogen or pores, so a deposited film may be denser or lighter. This composition may crystallise or unmix when it is really melted. In tests r²SCAN-D3 lowered the potential's resting cells by 20 to 75 meV/atom, so the potential's structures are approximate.", "check_against_measurements": "None of these values has been checked against measurements.", "atoms_in_the_cell": {"As": 46, "Se": 34}, "shows_crystalline_order": false, "formation_energy_ev_per_atom": 0.027, "r2scan_gap_ev": 0.639, "r2scan_gap_without_tail_states_ev": 1.506, "hse06_gap_ev": 0.966, "hse06_gap_without_tail_states_ev": 1.928, "relaxation": {"converged": true, "steps": 51, "energy_change_ev": -2.772, "largest_force_left_ev_per_angstrom": 0.039}, "structure_from_the_learned_potential": {"cubic_cell_side_angstrom": 13.325, "positions_angstrom": {"As": [[7.488, 0.222, 6.765], [6.15, 2.027, 0.89], [7.347, 0.98, 4.096], [10.293, 8.804, 5.595], [1.94, 10.564, 12.045], [0.202, 10.27, 10.278], [5.002, 3.388, 5.549], [7.234, 7.15, 7.019], [10.933, 3.736, 1.857], [9.469, 9.874, 0.974], [3.994, 2.587, 7.691], [1.329, 8.648, 8.774], [7.976, 10.29, 11.061], [5.858, 7.388, 10.827], [11.06, 0.828, 7.107], [0.161, 9.534, 5.716], [3.272, 7.548, 10.223], [4.099, 1.171, 11.14], [1.957, 4.365, 1.995], [6.796, 5.792, 9.16], [11.95, 6.018, 1.452], [6.902, 10.351, 5.215], [12.035, 3.253, 4.035], [2.599, 9.965, 5.563], [7.183, 12.475, 2.313], [13.252, 8.774, 3.37], [9.488, 3.461, 11.902], [10.457, 11.414, 12.537], [1.464, 5.326, 7.928], [8.313, 5.565, 5.345], [13.071, 11.913, 5.065], [4.934, 1.108, 4.478], [10.841, 0.946, 9.726], [1.61, 5.804, 4.012], [7.398, 12.747, 11.023], [8.784, 5.829, 11.777], [12.555, 6.431, 3.849], [0.585, 2.332, 2.661], [8.763, 9.029, 7.569], [0.117, 9.869, 0.283], [2.58, 5.162, 10.188], [11.453, 7.058, 6.979], [0.742, 0.413, 11.23], [5.978, 5.892, 0.828], [7.584, 3.187, 2.55], [4.503, 4.848, 8.662]], "Se": [[1.746, 3.082, 7.041], [2.854, 8.349, 12.412], [4.154, 1.625, 2.263], [9.235, 7.545, 3.895], [10.409, 7.988, 8.977], [13.048, 12.818, 7.31], [10.872, 1.235, 4.304], [9.204, 2.721, 9.611], [5.285, 12.61, 12.204], [6.014, 4.928, 3.082], [5.457, 3.914, 12.862], [2.793, 10.368, 7.947], [2.108, 12.15, 4.652], [8.407, 6.13, 0.805], [3.495, 6.307, 7.026], [5.626, 8.348, 5.703], [11.09, 5.229, 11.661], [12.843, 2.222, 10.136], [12.374, 12.008, 0.564], [5.891, 11.777, 6.9], [9.522, 12.298, 6.87], [8.994, 0.011, 12.767], [5.552, 11.006, 3.324], [9.283, 11.407, 2.838], [12.237, 8.858, 11.751], [12.437, 2.228, 0.757], [7.259, 9.853, 13.313], [7.156, 3.446, 6.54], [6.045, 9.532, 9.805], [2.28, 1.594, 12.691], [10.168, 5.039, 6.763], [2.564, 13.314, 9.696], [0.683, 5.505, 0.345], [2.172, 7.919, 3.019]]}}, "structure_relaxed_by_dft": {"cubic_cell_side_angstrom": 13.325, "positions_angstrom": {"As": [[8.065, 1.082, 6.409], [6.041, 2.198, 0.747], [7.013, 1.017, 4.077], [10.406, 8.68, 5.37], [1.866, 10.165, 12.422], [0.655, 10.813, 10.318], [4.297, 3.318, 5.404], [7.686, 7.983, 7.793], [11.419, 3.541, 1.396], [9.529, 9.927, 1.493], [2.88, 2.603, 7.34], [1.348, 9.262, 8.537], [7.656, 9.921, 11.711], [5.429, 7.212, 10.862], [11.488, 0.766, 7.202], [0.178, 9.333, 5.288], [2.88, 7.609, 9.852], [4.566, 0.863, 10.61], [2.215, 4.216, 2.679], [7.094, 6.364, 9.495], [12.586, 5.725, 0.793], [6.95, 10.986, 6.049], [11.767, 3.511, 3.899], [2.624, 9.815, 5.109], [7.006, 12.258, 2.604], [0.188, 8.897, 2.804], [10.222, 2.765, 11.931], [10.204, 11.41, 12.883], [1.282, 6.0, 7.202], [7.425, 6.479, 5.849], [13.035, 11.745, 4.772], [4.567, 1.04, 4.369], [11.414, 0.314, 9.691], [1.39, 6.109, 3.991], [7.412, 12.453, 11.388], [8.553, 4.617, 11.902], [12.467, 6.647, 3.096], [0.62, 2.373, 3.348], [9.894, 9.227, 7.783], [12.885, 9.568, 13.205], [1.733, 5.395, 9.585], [11.253, 6.433, 6.142], [1.256, 0.631, 11.433], [6.548, 5.951, 1.494], [7.791, 2.747, 2.469], [3.879, 4.466, 8.657]], "Se": [[0.869, 3.684, 6.577], [2.062, 7.796, 12.086], [4.186, 1.262, 2.008], [8.348, 8.116, 4.36], [11.267, 7.378, 8.413], [0.061, 12.606, 6.995], [10.584, 1.551, 4.313], [9.461, 1.708, 9.855], [5.241, 12.609, 12.329], [6.614, 4.593, 3.458], [5.367, 4.408, 0.083], [2.886, 10.682, 7.409], [2.018, 11.871, 3.987], [8.844, 5.711, 0.731], [3.685, 6.192, 6.912], [5.774, 9.369, 7.397], [10.743, 4.953, 11.068], [13.167, 1.971, 10.059], [12.301, 11.873, 0.575], [6.156, 13.001, 7.139], [9.707, 12.535, 6.797], [8.754, 13.272, 13.287], [5.595, 10.863, 4.067], [9.222, 11.613, 3.208], [12.068, 9.43, 10.9], [13.127, 1.884, 1.118], [7.256, 9.594, 0.757], [6.282, 3.342, 6.703], [5.403, 9.621, 11.032], [3.015, 2.298, 11.783], [9.33, 5.046, 6.073], [2.703, 12.921, 9.738], [1.513, 4.977, 0.538], [2.359, 7.866, 2.6]]}}, "run_times": ["a learned potential's quench at 0.5 K/ps in LAMMPS, 4 melts to a run, 4 runs (400 atoms): 6,611 to 7,627 s each on 4 vCPUs (AMD EPYC).", "a learned potential's quench of 6 small cells in LAMMPS (79 atoms): 318 s on 4 vCPUs (AMD EPYC).", "r²SCAN-D3 relaxation, 6 runs (79 to 80 atoms): 133 to 863 s each on 16 vCPUs (AMD EPYC, Intel Xeon).", "r²SCAN-D3 single point, 6 runs (79 to 80 atoms): 10 to 23 s each on 16 vCPUs (AMD EPYC, Intel Xeon).", "HSE06 single point, 6 runs (79 to 80 atoms): 29 to 68 s each on 16 vCPUs (AMD EPYC, Intel Xeon)."]}